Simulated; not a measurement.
{"formula": "TaNi2", "space_group": "I4/mmm", "property": "orbital make-up of the electronic states", "method": {"name": "r²SCAN, with Löwdin's projections of the states", "program": "our DFT code", "known_error": "In our tests on 61 crystals, our DFT code and VASP agreed within 0.05 eV on a centre and 1 point on a share nine times in ten, but another choice of orbitals often changes a share by 10 to 60% of itself, and typically moves a centre by 0.1 eV, or by 0.3 for an early metal's d and 0.7 for a metal's p."}, "notes": ["Our DFT code projects the states on free atoms' orbitals, made orthogonal by Löwdin's method, and our own script averages over energy, so counts and shares are approximate.", "A shell's centre is the mean energy of the middle 80% of its filled states, over all its element's atoms, and its marks are the means around their 10% and 90% points. Its count includes its share of the bonds, so a formally empty shell has one too.", "Energies are from the Fermi level, and states are counted down to −12 eV, or −17 for Ta 5d. A shell may have gaps between its marks, so its centre is a mean and needn't be a level. Weight in a distant band can pull a mark far out, and the centre too.", "Densities of states are of both spins, and are converged to about 5%, except beside narrow peaks and in dips. Those at the Fermi level are averaged over about 0.1 eV, so beside a steep edge they take in its tail.", "The rest of the states lies in shells that aren't named, such as most elements' outer s, or in no orbital, as between the atoms. Most metals' empty p shells aren't projected on, so their neighbours' counts and shares take in part of that weight.", "These states are calculated without spin–orbit coupling, which would split Ta 5d."], "structure": {"cell": {"a": 3.145, "c": 7.827}, "sites": [["Ta", "2a", 0, 0, 0], ["Ni", "4e", 0, 0, 0.3336]], "relaxed_in": "r²SCAN", "starting_structure": "a guess, made by putting other elements into a known structure and scaling its cell"}, "values": {"filled_shells": {"Ta 5d": {"electrons_per_atom": 4.1, "centre_eV": -3.21, "lower_mark_eV": -5.2, "upper_mark_eV": -0.9}, "Ni 3d": {"electrons_per_atom": 8.8, "centre_eV": -2.27, "lower_mark_eV": -3.9, "upper_mark_eV": -1.1}}, "states_at_the_fermi_level_per_eV_per_atom": 0.39, "mean_states_per_eV_per_atom_in_ranges_from_the_fermi_level": {"−1.5 to 0 eV": 1.47, "−0.3 to 0 eV": 0.38, "0 to 0.3 eV": 0.42, "0 to 1.5 eV": 0.49}, "shares_at_the_fermi_level_percent": {"Ta 5d": 40, "Ni 3d": 39, "the rest": 21}, "states_at_the_fermi_level_per_eV_per_atom_of_its_element": {"Ta 5d": 0.46, "Ni 3d": 0.23}}, "ground_state": {"method": "r²SCAN", "program": "our DFT code", "energy_above_hull_meV_per_atom": 4, "magnetic_order": "none"}, "notes_on_the_results": {"notes": ["Within 1.5 eV of the Fermi level the density of states, per eV and atom and averaged over about 0.1 eV, is highest (3.82) at −1.30 eV. It stays above half of that from −1.53 to −0.98 eV, which reaches beyond those 1.5 eV. Within 1.5 eV of the Fermi level it is lowest (0.32) at +0.70 eV.", "The remaining notes are on the crystal's structure and ground state.", "The crystal's relaxation began in space group Immm with 3 atoms in the primitive cell, and ended within 0.03 Å of the higher symmetry of space group I4/mmm."]}, "run_times": {"this_property": ["Our DFT code, r²SCAN single point with density of states (3 atoms, 12×12×12 k-mesh, 22×22×22 k-mesh for the density of states): 52 s on 4 vCPUs (Intel Xeon)."]}}